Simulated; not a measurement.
{"formula": "Ba2BN2F", "space_group": "Pnma", "property": "elastic stiffness", "method": {"name": "r²SCAN, from the stresses under strains of about 1% with the atoms relaxed, at 0 K", "program": "dft", "known_error": "In our tests of r²SCAN on semiconductors and insulators without moments, the bulk modulus was typically 6% from the measured one (167 crystals), and the shear modulus 4%, mostly too high (57)."}, "notes": ["The constants are the independent ones, in Voigt's notation, with x along a and y in the plane of a and b.", "The first three moduli are a polycrystal's, as Hill's means of Reuss's and Voigt's bounds, and they give the sound speeds and the Debye temperature. The hydrostatic bulk modulus is a single crystal's, in the limit of zero pressure. The minimum conductivity is Cahill's estimate of what vibrations alone would carry in the same solid fully disordered, at high temperature, and isn't the crystal's.", "An elastically stable crystal can still have unstable vibrations.", "The remaining notes are on the crystal's structure and ground state.", "The gap in r²SCAN is typically 20 to 30% too narrow, by our tests."], "caution": "Some of these results are doubtful; see the notes after them.", "values": {"bulk_modulus_GPa": 61.6, "shear_modulus_GPa": 15.9, "young_modulus_GPa": 43.8, "poisson_ratio": 0.38, "elastically_stable": true, "elastic_constants_GPa": {"C11": 86.2, "C12": 49.1, "C13": 58.1, "C22": 95.7, "C23": 35.4, "C33": 88.8, "C44": 4.0, "C55": 31.3, "C66": 22.9}, "density_g_per_cm3": 4.71, "hydrostatic_bulk_modulus_GPa": 61.4, "bulk_modulus_bounds_GPa": [61.4, 61.8], "shear_modulus_bounds_GPa": [11.5, 20.2], "universal_anisotropy_index": 3.8, "bulk_over_shear_modulus": 3.88, "young_moduli_along_x_y_z_GPa": [39.9, 67.6, 49.6], "linear_compressibilities_along_x_y_z_per_TPa": [3.87, 6.14, 6.28], "longitudinal_sound_speed_km_per_s": 4.19, "transverse_sound_speed_km_per_s": 1.83, "mean_sound_speed_km_per_s": 2.07, "debye_temperature_K": 229, "minimum_lattice_thermal_conductivity_W_per_m_K": 0.6}, "structure": {"cell": {"a": 10.607, "b": 4.192, "c": 10.536}, "sites": [["Ba", "4c", 0.0287, 0.25, 0.1654], ["Ba", "4c", 0.1777, 0.25, 0.5144], ["B", "4c", 0.2226, 0.25, 0.8299], ["N", "4c", 0.1422, 0.25, 0.9293], ["N", "4c", 0.3111, 0.25, 0.7397], ["F", "4c", 0.4495, 0.25, 0.0949]], "relaxed_in": "r²SCAN", "starting_structure": "a guess, made by putting other elements into another crystal's structure, and relaxing or resizing it with learned potentials"}, "ground_state": {"method": "r²SCAN", "program": "dft", "energy_above_hull_meV_per_atom": 0, "magnetic_order": "none"}, "notes_on_the_results": {"notes": ["The crystal is so anisotropic that its polycrystal's shear modulus, and what follows from that, is only a rough guide."]}, "run_times": {"this_property": ["r²SCAN relaxation in a fixed cell for the elastic constants, 7 runs (24 atoms, 40 k-points): from 12 s (3 steps) to 30 s (5 steps) on 16 vCPUs (AMD EPYC), summing to 2.5 min."]}}